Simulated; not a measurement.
{"series": "The (201)[010] symmetric tilt boundary in C11b crystals", "what_changes": "the crystal", "about": "These values are gathered from the members' own records, and the series may have further members that aren't given here. A pair of members is compared in the methods that have both. The methods disagree on it if two put it in opposite orders, each by more than any stated margin, and it's otherwise too close to tell if one is within that margin. Signs are counted likewise. A percentage is null where the mean size is within the margin. Agreement between methods doesn't show that they're right.", "quantities": [{"quantity": "the boundary's energy, in J/m²", "methods_and_checks": [{"for": ["MoSi2"], "about": "DFT at 0 K in the DFT code, on the lowest form that a search with potentials found, but for any that was set aside. r²SCAN relaxed it, and PBEsol and RPBE are single points, scaled to their own bulk volumes. The boundary has the crystal's own composition. The parted faces keep the boundary's repeat, or a small multiple of it, with no larger reconstruction, and may keep part of the boundary. A larger repeat or a further search may find a weaker cut. Our energies of conducting compounds' boundaries have no lab check, as we found no usable measurement."}, {"for": ["WSi2"], "about": "DFT at 0 K in the DFT code, on the lowest form that a search with potentials found, but for any that was set aside. r²SCAN relaxed it, and PBEsol and RPBE are single points, scaled to their own bulk volumes. The boundary has the crystal's own composition. The parted faces keep the boundary's repeat, with no larger reconstruction, and may keep part of the boundary. A larger repeat or a further search may find a weaker cut. Our energies of conducting compounds' boundaries have no lab check, as we found no usable measurement."}], "members": [{"member": "MoSi2", "r²SCAN": 2.064, "PBEsol": 2.104, "RPBE": 1.877}, {"member": "WSi2", "note": "Few or none of the search's random starts led straight to this form, so a lower one may well exist.", "r²SCAN": 2.147, "PBEsol": 2.122, "RPBE": 1.906}], "agreement": {"margin": 0.02, "all methods": {"on_each_member's_sign": {"agree": 2, "disagree": 0}, "on_each_pair's_order": {"agree": 0, "disagree": 0, "too_close_to_tell": 1}}, "PBEsol against r²SCAN": {"on_each_member's_sign": {"agree": 2, "disagree": 0}, "on_each_pair's_order": {"agree": 0, "disagree": 0, "too_close_to_tell": 1}, "mean_difference": 0.0075, "mean_absolute_difference_as_percent_of_the_mean_size": 1.5, "mean_absolute_difference_in_changes_between_members_as_percent_of_their_mean_size": 78.3}, "RPBE against r²SCAN": {"on_each_member's_sign": {"agree": 2, "disagree": 0}, "on_each_pair's_order": {"agree": 1, "disagree": 0}, "mean_difference": -0.214, "mean_absolute_difference_as_percent_of_the_mean_size": 10.2, "mean_absolute_difference_in_changes_between_members_as_percent_of_their_mean_size": 65.1}}}, {"quantity": "the work of separation, in J/m²", "methods_and_checks": [{"for": ["MoSi2"], "about": "DFT at 0 K in the DFT code, on the lowest form that a search with potentials found, but for any that was set aside. r²SCAN relaxed it, and PBEsol and RPBE are single points, scaled to their own bulk volumes. The boundary has the crystal's own composition. The parted faces keep the boundary's repeat, or a small multiple of it, with no larger reconstruction, and may keep part of the boundary. A larger repeat or a further search may find a weaker cut. Our energies of conducting compounds' boundaries have no lab check, as we found no usable measurement."}, {"for": ["WSi2"], "about": "DFT at 0 K in the DFT code, on the lowest form that a search with potentials found, but for any that was set aside. r²SCAN relaxed it, and PBEsol and RPBE are single points, scaled to their own bulk volumes. The boundary has the crystal's own composition. The parted faces keep the boundary's repeat, with no larger reconstruction, and may keep part of the boundary. A larger repeat or a further search may find a weaker cut. Our energies of conducting compounds' boundaries have no lab check, as we found no usable measurement."}], "members": [{"member": "MoSi2", "r²SCAN": 3.14, "PBEsol": 3.42, "RPBE": 2.64}, {"member": "WSi2", "note": "Few or none of the search's random starts led straight to this form, so a lower one may well exist.", "r²SCAN": 3.55, "PBEsol": 3.88, "RPBE": 3.03}], "agreement": {"margin": 0.04, "all methods": {"on_each_member's_sign": {"agree": 2, "disagree": 0}, "on_each_pair's_order": {"agree": 1, "disagree": 0}}, "PBEsol against r²SCAN": {"on_each_member's_sign": {"agree": 2, "disagree": 0}, "on_each_pair's_order": {"agree": 1, "disagree": 0}, "mean_difference": 0.305, "mean_absolute_difference_as_percent_of_the_mean_size": 9.1, "mean_absolute_difference_in_changes_between_members_as_percent_of_their_mean_size": 12.2}, "RPBE against r²SCAN": {"on_each_member's_sign": {"agree": 2, "disagree": 0}, "on_each_pair's_order": {"agree": 1, "disagree": 0}, "mean_difference": -0.51, "mean_absolute_difference_as_percent_of_the_mean_size": 15.2, "mean_absolute_difference_in_changes_between_members_as_percent_of_their_mean_size": 4.9}}}, {"quantity": "the excess volume, in Å³/Å²", "methods_and_checks": [{"for": ["MoSi2"], "about": "DFT at 0 K in the DFT code, on the lowest form that a search with potentials found, but for any that was set aside. r²SCAN relaxed it, and PBEsol and RPBE are single points, scaled to their own bulk volumes. The boundary has the crystal's own composition. The parted faces keep the boundary's repeat, or a small multiple of it, with no larger reconstruction, and may keep part of the boundary. A larger repeat or a further search may find a weaker cut. Our energies of conducting compounds' boundaries have no lab check, as we found no usable measurement."}, {"for": ["WSi2"], "about": "DFT at 0 K in the DFT code, on the lowest form that a search with potentials found, but for any that was set aside. r²SCAN relaxed it, and PBEsol and RPBE are single points, scaled to their own bulk volumes. The boundary has the crystal's own composition. The parted faces keep the boundary's repeat, with no larger reconstruction, and may keep part of the boundary. A larger repeat or a further search may find a weaker cut. Our energies of conducting compounds' boundaries have no lab check, as we found no usable measurement."}], "members": [{"member": "MoSi2", "r²SCAN": 0.26}, {"member": "WSi2", "note": "Few or none of the search's random starts led straight to this form, so a lower one may well exist.", "r²SCAN": 0.34}]}]}